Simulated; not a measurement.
{"series": "Reactions of Ir(hfac)(CO) in the gas: oxidative addition", "what_changes": "the other molecule", "about": "These values are gathered from the members' own records, and the series may have further members that aren't given here. A pair of members is compared in the methods that have both. The methods disagree on it if two put it in opposite orders, each by more than any stated margin, and it's otherwise too close to tell if one is within that margin. Signs are counted likewise. A percentage is null where the mean size is within the margin. Agreement between methods doesn't show that they're right.", "quantities": [{"quantity": "the reaction's enthalpy at 298 K, in kJ/mol", "methods_and_checks": ["Single points in def2-TZVPD in PySCF, on ωB97X-D3(BJ) structures (or in a few cases ωB97X-V's) that the learned potential OrbMol-v2 proposed, with harmonic thermal terms. Each is one reaction of free molecules in the gas, which was listed by rule, and the pair may react faster in another way. Against measurements on small molecules, ωB97M-V missed three of our five marks. Its reaction enthalpies are off by 7 kJ/mol on average (8%) in 27 cases with no transition metal, which passed, and by 20 (24%) in 14 with one, which missed. Its 16 rates of abstraction are off threefold on average, which passed. Its 12 other rates are off twentyfold, and their changes between like cases by 106%, which missed. The worst are its only two of transition metals: Ti(NMe2)4 with NH3 is ten million times too slow, for no known reason, and Fe(CO)4 with H2, which changes spin, 20,000 times too fast. Its 20 activation energies are off by 7 kJ/mol (42%), which missed. In that order CCSD(T), which lacks that Ti case, is off by 6%, 16%, elevenfold, eightfold and 21%. Four more cases have no calculated rate. Nearly all the rates are of silanes and germanes, and none is of Mo, W, Ru, Rh or Ir, nor of an exchange between centres, a silylation, an addition to an oxo or a transfer of O."], "members": [{"member": "Ir(hfac)(CO) + CH3CH2I → Ir(C2H5)(hfac)I(CO) (hfac is hexafluoroacetylacetonate, C5HO2F6)", "note": "Its own record has doubts.", "ωB97M-V": -236.0, "PW6B95-D3(BJ)": -231.6, "PBE0-D3(BJ)": -239.5, "r²SCAN-D4": -248.2}, {"member": "Ir(hfac)(CO) + CH3OH → IrH(CH3O)(hfac)(CO) (hfac is hexafluoroacetylacetonate, C5HO2F6)", "note": "Its own record has doubts.", "ωB97M-V": -124.2, "PW6B95-D3(BJ)": -116.5, "PBE0-D3(BJ)": -125.1, "r²SCAN-D4": -146.8}, {"member": "Ir(hfac)(CO) + CH4 → IrH(hfac)(CH3)(CO) (hfac is hexafluoroacetylacetonate, C5HO2F6)", "note": "Its own record has doubts.", "ωB97M-V": -126.5, "PW6B95-D3(BJ)": -115.5, "PBE0-D3(BJ)": -129.9, "r²SCAN-D4": -134.8}, {"member": "Ir(hfac)(CO) + H2 → IrH2(hfac)(CO) (hfac is hexafluoroacetylacetonate, C5HO2F6)", "note": "Its own record has doubts.", "ωB97M-V": -196.5, "PW6B95-D3(BJ)": -183.3, "PBE0-D3(BJ)": -199.2, "r²SCAN-D4": -200.0}, {"member": "Ir(hfac)(CO) + H2O → IrH(hfac)(OH)(CO) (hfac is hexafluoroacetylacetonate, C5HO2F6)", "note": "Its own record has doubts.", "ωB97M-V": -118.8, "PW6B95-D3(BJ)": -109.4, "PBE0-D3(BJ)": -116.5, "r²SCAN-D4": -134.1}, {"member": "Ir(hfac)(CO) + HCl → IrH(hfac)Cl(CO) (hfac is hexafluoroacetylacetonate, C5HO2F6)", "note": "Its own record has doubts.", "ωB97M-V": -197.6, "PBE0-D3(BJ)": -198.2, "r²SCAN-D4": -205.4}, {"member": "Ir(hfac)(CO) + HI → IrH(hfac)I(CO) (hfac is hexafluoroacetylacetonate, C5HO2F6)", "note": "Its own record has doubts.", "ωB97M-V": -232.0, "PW6B95-D3(BJ)": -226.7, "PBE0-D3(BJ)": -237.1, "r²SCAN-D4": -240.4}, {"member": "Ir(hfac)(CO) + N2H4 → Ir(hfac)(NH2)2(CO) (hfac is hexafluoroacetylacetonate, C5HO2F6)", "note": "Its own record has doubts.", "ωB97M-V": -224.0, "PW6B95-D3(BJ)": -217.6, "PBE0-D3(BJ)": -223.0, "r²SCAN-D4": -253.7}, {"member": "Ir(hfac)(CO) + NH3 → IrH(hfac)(NH2)(CO) (hfac is hexafluoroacetylacetonate, C5HO2F6)", "note": "Its own record has doubts.", "ωB97M-V": -137.8, "PW6B95-D3(BJ)": -128.7, "PBE0-D3(BJ)": -139.7, "r²SCAN-D4": -153.4}, {"member": "Ir(hfac)(CO) + Si2H6 → Ir(SiH3)2(hfac)(CO) (hfac is hexafluoroacetylacetonate, C5HO2F6)", "ωB97M-V": -292.5, "PW6B95-D3(BJ)": -283.8, "PBE0-D3(BJ)": -291.3, "r²SCAN-D4": -295.3}, {"member": "Ir(hfac)(CO) + SiH2Cl2 → Ir(SiH2Cl)(hfac)Cl(CO) (hfac is hexafluoroacetylacetonate, C5HO2F6)", "note": "Its own record has doubts.", "ωB97M-V": -184.9, "PW6B95-D3(BJ)": -179.9, "PBE0-D3(BJ)": -189.3, "r²SCAN-D4": -191.5}, {"member": "Ir(hfac)(CO) + SiH2Cl2 → IrH(SiHCl2)(hfac)(CO) (hfac is hexafluoroacetylacetonate, C5HO2F6)", "note": "Its own record has doubts.", "ωB97M-V": -268.8, "PW6B95-D3(BJ)": -260.8, "PBE0-D3(BJ)": -274.2, "r²SCAN-D4": -277.9}, {"member": "Ir(hfac)(CO) + SiH4 → IrH(SiH3)(hfac)(CO) (hfac is hexafluoroacetylacetonate, C5HO2F6)", "note": "Its own record has doubts.", "ωB97M-V": -248.6, "PW6B95-D3(BJ)": -242.1, "PBE0-D3(BJ)": -256.4, "r²SCAN-D4": -259.5}], "agreement": {"margin": 4.0, "all methods": {"on_each_member's_sign": {"agree": 13, "disagree": 0}, "on_each_pair's_order": {"agree": 71, "disagree": 3, "too_close_to_tell": 4}}, "PBE0-D3(BJ) against ωB97M-V": {"on_each_member's_sign": {"agree": 13, "disagree": 0}, "on_each_pair's_order": {"agree": 75, "disagree": 0, "too_close_to_tell": 3}, "mean_difference": -2.4, "mean_absolute_difference_as_percent_of_the_mean_size": 1.6, "mean_absolute_difference_in_changes_between_members_as_percent_of_their_mean_size": 5.1}, "r²SCAN-D4 against ωB97M-V": {"on_each_member's_sign": {"agree": 13, "disagree": 0}, "on_each_pair's_order": {"agree": 72, "disagree": 2, "too_close_to_tell": 4}, "mean_difference": -11.8, "mean_absolute_difference_as_percent_of_the_mean_size": 5.9, "mean_absolute_difference_in_changes_between_members_as_percent_of_their_mean_size": 12.2}, "PW6B95-D3(BJ) against ωB97M-V": {"on_each_member's_sign": {"agree": 12, "disagree": 0}, "on_each_pair's_order": {"agree": 63, "disagree": 0, "too_close_to_tell": 3}, "mean_difference": 7.89, "mean_absolute_difference_as_percent_of_the_mean_size": 4.0, "mean_absolute_difference_in_changes_between_members_as_percent_of_their_mean_size": 4.2}}}, {"quantity": "the enthalpy of the fastest path's highest saddle over the free reactants at 298 K, in kJ/mol", "methods_and_checks": ["Single points in def2-TZVPD in PySCF, on ωB97X-D3(BJ) structures (or in a few cases ωB97X-V's) that the learned potential OrbMol-v2 proposed, with harmonic thermal terms. Each is one reaction of free molecules in the gas, which was listed by rule, and the pair may react faster in another way. Against measurements on small molecules, ωB97M-V missed three of our five marks. Its reaction enthalpies are off by 7 kJ/mol on average (8%) in 27 cases with no transition metal, which passed, and by 20 (24%) in 14 with one, which missed. Its 16 rates of abstraction are off threefold on average, which passed. Its 12 other rates are off twentyfold, and their changes between like cases by 106%, which missed. The worst are its only two of transition metals: Ti(NMe2)4 with NH3 is ten million times too slow, for no known reason, and Fe(CO)4 with H2, which changes spin, 20,000 times too fast. Its 20 activation energies are off by 7 kJ/mol (42%), which missed. In that order CCSD(T), which lacks that Ti case, is off by 6%, 16%, elevenfold, eightfold and 21%. Four more cases have no calculated rate. Nearly all the rates are of silanes and germanes, and none is of Mo, W, Ru, Rh or Ir, nor of an exchange between centres, a silylation, an addition to an oxo or a transfer of O."], "members": [{"member": "Ir(hfac)(CO) + CH3CH2I → Ir(C2H5)(hfac)I(CO) (hfac is hexafluoroacetylacetonate, C5HO2F6)", "note": "Its own record has doubts.", "ωB97M-V": -64.7, "PW6B95-D3(BJ)": -74.1, "PBE0-D3(BJ)": -78.1, "r²SCAN-D4": -85.4}, {"member": "Ir(hfac)(CO) + CH3OH → IrH(CH3O)(hfac)(CO) (hfac is hexafluoroacetylacetonate, C5HO2F6)", "note": "Its own record has doubts.", "ωB97M-V": -50.5, "PW6B95-D3(BJ)": -48.6, "PBE0-D3(BJ)": -58.4, "r²SCAN-D4": -80.0}, {"member": "Ir(hfac)(CO) + CH4 → IrH(hfac)(CH3)(CO) (hfac is hexafluoroacetylacetonate, C5HO2F6)", "note": "Its own record has doubts.", "ωB97M-V": -91.8, "PW6B95-D3(BJ)": -85.3, "PBE0-D3(BJ)": -99.9, "r²SCAN-D4": -101.3}, {"member": "Ir(hfac)(CO) + H2O → IrH(hfac)(OH)(CO) (hfac is hexafluoroacetylacetonate, C5HO2F6)", "note": "Its own record has doubts.", "ωB97M-V": -47.8, "PW6B95-D3(BJ)": -46.0, "PBE0-D3(BJ)": -54.7, "r²SCAN-D4": -72.8}, {"member": "Ir(hfac)(CO) + N2H4 → Ir(hfac)(NH2)2(CO) (hfac is hexafluoroacetylacetonate, C5HO2F6)", "note": "Its own record has doubts.", "ωB97M-V": -6.4, "PW6B95-D3(BJ)": -16.5, "PBE0-D3(BJ)": -20.5, "r²SCAN-D4": -56.5}, {"member": "Ir(hfac)(CO) + NH3 → IrH(hfac)(NH2)(CO) (hfac is hexafluoroacetylacetonate, C5HO2F6)", "note": "Its own record has doubts.", "ωB97M-V": -71.2, "PW6B95-D3(BJ)": -68.8, "PBE0-D3(BJ)": -80.9, "r²SCAN-D4": -92.5}], "agreement": {"margin": 4.0, "all methods": {"on_each_member's_sign": {"agree": 6, "disagree": 0}, "on_each_pair's_order": {"agree": 13, "disagree": 1, "too_close_to_tell": 1}}, "PW6B95-D3(BJ) against ωB97M-V": {"on_each_member's_sign": {"agree": 6, "disagree": 0}, "on_each_pair's_order": {"agree": 13, "disagree": 1, "too_close_to_tell": 1}, "mean_difference": -1.15, "mean_absolute_difference_as_percent_of_the_mean_size": 9.7, "mean_absolute_difference_in_changes_between_members_as_percent_of_their_mean_size": 23.2}, "PBE0-D3(BJ) against ωB97M-V": {"on_each_member's_sign": {"agree": 6, "disagree": 0}, "on_each_pair's_order": {"agree": 13, "disagree": 0, "too_close_to_tell": 2}, "mean_difference": -10.0, "mean_absolute_difference_as_percent_of_the_mean_size": 18.1, "mean_absolute_difference_in_changes_between_members_as_percent_of_their_mean_size": 10.6}, "r²SCAN-D4 against ωB97M-V": {"on_each_member's_sign": {"agree": 6, "disagree": 0}, "on_each_pair's_order": {"agree": 14, "disagree": 0, "too_close_to_tell": 1}, "mean_difference": -26.0, "mean_absolute_difference_as_percent_of_the_mean_size": 47.0, "mean_absolute_difference_in_changes_between_members_as_percent_of_their_mean_size": 45.6}}}]}